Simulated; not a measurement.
{"formula": "CaLa4Ag5", "space_group": "P4/mmm", "property": "orbital make-up of the electronic states", "method": {"name": "r²SCAN, with Löwdin's projections of the states", "program": "our DFT code", "known_error": "In our tests on 61 crystals, our DFT code and VASP agreed within 0.05 eV on a centre and 1 point on a share nine times in ten, but another choice of orbitals often changes a share by 10 to 60% of itself, and typically moves a centre by 0.1 eV, or by 0.3 for an early metal's d and 0.7 for a metal's p."}, "notes": ["Our DFT code projects the states on free atoms' orbitals, made orthogonal by Löwdin's method, and our own script averages over energy, so counts and shares are approximate.", "A shell's centre is the mean energy of the middle 80% of its filled states, over all its element's atoms, and its marks are the means around their 10% and 90% points. Its count includes its share of the bonds, so a formally empty shell has one too.", "Energies are from the Fermi level, and states are counted down to −12 eV, or −17 for La 5d. A shell may have gaps between its marks, so its centre is a mean and needn't be a level. Weight in a distant band can pull a mark far out, and the centre too.", "Densities of states are of both spins, and are converged to about 5%, except beside narrow peaks and in dips. Those at the Fermi level are averaged over about 0.1 eV, so beside a steep edge they take in its tail.", "The rest of the states lies in shells that aren't named, such as most elements' outer s, or in no orbital, as between the atoms. Most metals' empty p shells aren't projected on, so their neighbours' counts and shares take in part of that weight.", "The empty d shell of Ca is projected on for the shares, and not for the counts.", "The d shells of Ca and La are wide enough to take in part of the neighbours' states, so their weight in the filled states and at the Fermi level can be too high.", "The f shell of La is empty in the free atom, so its count is mixed in from other states, and its weight in the filled states and at the Fermi level depends much on the projection."], "caution": "The crystal's structure or ground state is in some doubt; see the notes after the results.", "structure": {"cell": {"a": 3.776, "c": 19.145}, "sites": [["Ca", "1a", 0, 0, 0], ["La", "2g", 0, 0, 0.196], ["La", "2g", 0, 0, 0.3992], ["Ag", "1d", 0.5, 0.5, 0.5], ["Ag", "2h", 0.5, 0.5, 0.0969], ["Ag", "2h", 0.5, 0.5, 0.2971]], "relaxed_in": "r²SCAN", "starting_structure": "a guess, made by putting other elements into a known structure and scaling its cell"}, "values": {"filled_shells": {"La 5d": {"electrons_per_atom": 2.3, "centre_eV": -1.72, "lower_mark_eV": -4.9, "upper_mark_eV": -0.2}, "La 4f": {"electrons_per_atom": 0.1, "centre_eV": -1.52, "lower_mark_eV": -5.1, "upper_mark_eV": -0.1}, "Ag 4d": {"electrons_per_atom": 9.8, "centre_eV": -5.04, "lower_mark_eV": -5.3, "upper_mark_eV": -4.7}}, "states_at_the_fermi_level_per_eV_per_atom": 0.76, "mean_states_per_eV_per_atom_in_ranges_from_the_fermi_level": {"−1.5 to 0 eV": 0.58, "−0.3 to 0 eV": 0.79, "0 to 0.3 eV": 0.99, "0 to 1.5 eV": 1.2}, "shares_at_the_fermi_level_percent": {"La 5d": 59, "La 4f": 6, "Ca 3d": 6, "Ag 4d": 4, "the rest": 24}, "states_at_the_fermi_level_per_eV_per_atom_of_its_element": {"Ca 3d": 0.48, "La 5d": 1.12, "La 4f": 0.12, "Ag 4d": 0.064}}, "ground_state": {"method": "r²SCAN", "program": "our DFT code", "energy_above_hull_meV_per_atom": 18, "magnetic_order": "none"}, "notes_on_the_results": {"notes": ["Within 1.5 eV of the Fermi level the density of states, per eV and atom and averaged over about 0.1 eV, is highest (2.63) at the upper end of that range. Within 1.5 eV of the Fermi level it is lowest (0.15) at the lower end of that range.", "The remaining notes are on the crystal's structure and ground state.", "The crystal's relaxation moved far from the starting structure."]}, "run_times": {"this_property": ["Our DFT code, r²SCAN single point with density of states, 2 runs (10 atoms, 300 k-points, 1,156-point k-mesh for the density of states): 52 to 61 s each on 16 vCPUs (Intel Xeon).", "Of these, the runs added for the analysis of the shells (methods run: r²SCAN) used 16 vCPU-minutes.", "Of these, the runs added for the analysis of the Fermi level (methods run: r²SCAN) used 14 vCPU-minutes.", "A calculation may also rest on runs that weren't added for it."]}}